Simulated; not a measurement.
{"material": "P4/nmm SnO(001) on P-4m2 Ga₂AsP(100) [zincblende (110)]", "family": "junctions of semiconductors and insulators", "design": {"substrate": "Ga2AsP", "film": "SnO", "fit": 1}, "method": "One abrupt interface between two stoichiometric slabs in vacuum, at 0 K, with the film strained to the substrate. Indices are on the axes of each space group's standard setting. Each crystal was relaxed beforehand in r²SCAN+rVV10 in VASP. The learned potential PET-MAD ranked its faces and endings, and with D3 chose the arrangement, and but for magnetic metals and some other magnets set the film's thinning and inner displacements and each slab's far face, which DFT holds as they are. r²SCAN+rVV10 in our DFT code (PAW, 480 eV, dipole correction) relaxed up to 6 Å on each side of the interface, and the same atoms of each slab alone, for up to three pairs of endings. The values are those of the pair with the highest work of separation less the cost of its two cuts, which is the potential's less what the bare slabs gain in DFT. Band edges are those of the unstrained bulk crystals in HSE06, plus any spin–orbit shift from r²SCAN in VASP, lined up by the atoms' potentials in each slab's middle, and followed to the interface along any field there.", "check_against_measurements": {"summary": "The valence offsets were compared with published measurements on 103 pairs, whatever face was measured, and the conduction offsets on 40, many of them derived from measured gaps. They were 0.91 and 0.93 eV off (root mean square). Half of the valence offsets were within 0.38 eV, but 19 missed by over 1 eV, and the worst by 3.9 eV. Sorted afterwards, those with a face that is said to be made neutral by a partly filled plane, or with a warning of a field, did no better than predicting no change, and those with a gap of over 6 eV were about 1.2 eV off. The work and the dipole are unchecked. About a fifth of the library was added after this comparison: most of its magnets, ordered alloys and semimetals, every crystal of over 24 atoms, and those with Pr, Nd or a noble gas.", "properties": {"valence offset": {"bar": "missed, with a mean error in a change of 0.92 eV, against a bar of 0.35 and 1.76 for predicting no change", "least_change_taken_as_resolved": "0.95 eV"}, "conduction offset": {"bar": "missed, with a mean error in a change of 0.70 eV, against a bar of 0.35 and 1.42 for predicting no change", "least_change_taken_as_resolved": "0.95 eV"}}}, "warnings": ["Under this face, Ga₂AsP's ordered cell has planes with unlike shares of As and P, where a random alloy's are alike. So its bare levels and the values belong to this ordering and ending, and needn't be the alloy's.", "Ga₂AsP is a small ordered cell, which stands for a crystal whose mixed atoms are usually disordered. Its gap and band edges may differ from a random one's by a few tenths of an eV.", "Nothing tests how far the two crystals would react in time, or whether this interface could be grown. Other faces, endings or oxygen contents can give very different values."], "caution": "Some of these results are doubtful; see the notes after them.", "substrate": {"formula": "Ga2AsP", "space_group": "P-4m2", "lattice_lengths_A": [3.912, 3.912, 5.561], "face": "(100)", "cells_in_the_ending": 1, "outer_planes_before_relaxing": "GaP, GaAs at 2.0 Å", "on_the_relaxed_bare_face": "each element's outermost atom lies at a depth of 0.0 Å for P, 0.5 Å for Ga and 2.1 Å for As", "hse06_gap_eV": 1.76, "r2scan_rvv10_gap_without_spin_orbit_coupling_eV": 1.45, "spin_orbit_coupling_included": true, "bare_ionisation_energy_eV": 5.4, "bare_electron_affinity_eV": 3.64}, "film": {"formula": "SnO", "space_group": "P4/nmm", "lattice_lengths_A": [3.797, 3.797, 4.771], "face": "(001)", "cells_in_the_ending": 1, "outer_planes_before_relaxing": "Sn, O₂ at 1.2 Å, Sn at 2.3 Å", "on_the_relaxed_bare_face": "each element's outermost atom lies at a depth of 0.0 Å for Sn and 1.1 Å for O", "note": "The lattice lengths are the unstrained crystal's, and the bare levels the strained film's.", "hse06_gap_eV": 0.24, "r2scan_rvv10_gap_without_spin_orbit_coupling_eV": -0.01, "spin_orbit_coupling_included": true, "bare_ionisation_energy_eV": 4.36, "bare_electron_affinity_eV": 4.12}, "fit": "3 cells of SnO(001) on 2 of Ga₂AsP(100), with [100] along [010], in 43.5 Å² and 108 atoms; the film is strained by +3.0% and −2.4% in the plane and +0.5% along its normal", "values": {"valence_offset_eV": 0.17, "conduction_offset_eV": -1.35, "work_of_separation_J_per_m2": 0.53, "shortest_distance_across_A": 2.72, "interface_dipole_eV": -0.87, "alignment": "straddling (type I), with the lower conduction edge in SnO and the higher valence edge in SnO"}, "standard_errors": {}, "definitions": {"valence_offset_eV": "The film's valence edge less the substrate's.", "conduction_offset_eV": "The film's conduction edge less the substrate's.", "work_of_separation_J_per_m2": "The energy to part the interface into two relaxed slabs, with the film still strained.", "shortest_distance_across_A": "The shortest distance between an atom of the substrate and one of the film.", "interface_dipole_eV": "How far joining raises the film's levels against the substrate's, from where a common vacuum level puts them."}, "search": ["the learned potential PET-MAD, with D3's dispersion, relaxed 32 placings of 2 pairs of endings, and has a work of separation of 0.53 J/m² for this one", "Ga₂AsP ends, before relaxing and in one cell of its face, in GaP, GaAs at 2.0 Å", "SnO ends, before relaxing and in one cell of its face, in Sn, O₂ at 1.2 Å, Sn at 2.3 Å", "Ga₂AsP's indices are on its ordered cell's axes, and its (100) is the (110) face of its parent zincblende"], "other_endings": ["in the same DFT with Ga₂AsP ending in GaAs, GaP at 2.0 Å, which ranks 0.08 J/m² behind: valence offset +0.28 eV, conduction offset −1.23 eV, dipole −0.74 eV and work of separation 0.45 J/m², with a bare ionisation energy of 5.39 eV for Ga₂AsP and Sn–Ga nearest across (its joined cell's furthest atom, of Ga, moved 0.51 Å)"], "bonding": "shortest distance across 2.72 Å (Sn–Ga, the film's atom first); contacts within 1.17 times their covalent radii and 0.7 Å of both atoms' shortest: Sn–Ga 4.6 per nm² at 2.72–2.81 Å", "structure": {"cell_A": [[3.912, 0.0, 0.0], [0.0, 11.122, 0.0], [0.0, 0.0, 60.48]], "symbols": "Ga As Ga P Ga As Ga P Ga As Ga P Ga As Ga P Ga As Ga P Ga As Ga P Ga As Ga P Ga As Ga P Ga As Ga P Ga As Ga P Ga As Ga P Ga As Ga P Sn O O Sn Sn O O Sn Sn O O Sn Sn O O Sn Sn O O Sn Sn O O Sn Sn O O Sn Sn O O Sn Sn O O Sn Sn O O Sn Sn O O Sn Sn O O Sn Sn O O Sn Sn O O Sn Sn O O Sn", "substrate_atoms": 48, "positions_from_the_learned_potential_A": [[1.96, 4.55, 8.04], [0.0, 0.17, 7.31], [0.01, 1.43, 9.43], [1.96, 2.78, 9.57], [1.96, 4.15, 11.53], [0.0, 0.04, 11.47], [0.0, 1.44, 13.45], [1.96, 2.78, 13.45], [1.96, 4.12, 15.41], [0.0, 0.0, 15.41], [0.0, 1.44, 17.36], [1.96, 2.78, 17.36], [1.96, 4.12, 19.32], [0.0, 0.0, 19.32], [0.0, 1.44, 21.28], [1.96, 2.78, 21.28], [1.96, 4.12, 23.23], [0.0, 0.0, 23.23], [3.91, 1.52, 25.14], [1.95, 2.86, 25.23], [1.95, 4.09, 27.32], [3.91, 11.07, 26.95], [3.9, 1.38, 28.82], [1.95, 2.64, 29.21], [1.96, 10.11, 8.04], [0.0, 5.73, 7.31], [0.01, 7.0, 9.43], [1.96, 8.34, 9.57], [1.96, 9.71, 11.53], [0.0, 5.6, 11.47], [0.0, 7.0, 13.45], [1.96, 8.34, 13.45], [1.96, 9.68, 15.41], [0.0, 5.56, 15.41], [0.0, 7.0, 17.36], [1.96, 8.34, 17.36], [1.96, 9.68, 19.32], [0.0, 5.56, 19.32], [0.0, 7.0, 21.28], [1.96, 8.34, 21.28], [1.96, 9.68, 23.23], [0.0, 5.56, 23.23], [3.91, 6.92, 25.25], [1.95, 8.26, 25.14], [1.95, 9.68, 27.01], [3.9, 5.56, 27.32], [3.9, 7.42, 28.93], [1.95, 8.71, 29.1], [1.95, 9.27, 53.17], [1.94, 0.01, 51.97], [3.9, 9.27, 52.07], [3.9, 0.0, 50.87], [1.95, 9.27, 48.25], [1.95, 0.0, 47.05], [3.91, 9.27, 47.14], [3.91, 0.0, 45.95], [1.95, 9.27, 43.45], [1.95, 0.0, 42.26], [3.91, 9.27, 42.35], [3.91, 0.0, 41.16], [1.95, 9.27, 38.66], [1.95, 0.0, 37.46], [3.91, 9.27, 37.55], [3.91, 0.0, 36.36], [1.95, 9.33, 33.57], [1.95, 11.09, 32.25], [3.9, 9.25, 32.43], [3.9, 11.1, 31.24], [1.95, 5.57, 53.17], [1.94, 7.42, 51.97], [3.9, 5.56, 52.07], [3.9, 7.42, 50.87], [1.95, 5.56, 48.25], [1.95, 7.42, 47.05], [3.91, 5.56, 47.14], [3.91, 7.42, 45.95], [1.95, 5.56, 43.45], [1.95, 7.42, 42.26], [3.91, 5.56, 42.35], [3.91, 7.42, 41.16], [1.95, 5.56, 38.66], [1.95, 7.42, 37.46], [3.91, 5.56, 37.55], [3.91, 7.42, 36.36], [1.95, 5.5, 33.96], [1.95, 7.37, 32.58], [3.9, 5.62, 32.98], [3.9, 7.22, 31.63], [1.95, 1.86, 53.17], [1.94, 3.71, 51.97], [3.9, 1.86, 52.07], [3.9, 3.71, 50.87], [1.95, 1.86, 48.25], [1.95, 3.71, 47.05], [3.91, 1.85, 47.14], [3.91, 3.71, 45.95], [1.95, 1.86, 43.45], [1.95, 3.71, 42.26], [3.91, 1.85, 42.35], [3.91, 3.71, 41.16], [1.95, 1.86, 38.66], [1.95, 3.71, 37.46], [3.91, 1.85, 37.55], [3.91, 3.71, 36.36], [1.95, 1.81, 33.58], [1.95, 3.76, 32.67], [3.9, 1.83, 32.44], [3.9, 3.82, 31.44]], "relaxed_positions_A": [[1.96, 4.55, 8.04], [0.0, 0.17, 7.31], [0.01, 1.43, 9.43], [1.96, 2.78, 9.57], [1.96, 4.15, 11.53], [0.0, 0.04, 11.47], [0.0, 1.44, 13.45], [1.96, 2.78, 13.45], [1.96, 4.12, 15.41], [0.0, 0.0, 15.41], [0.0, 1.44, 17.36], [1.96, 2.78, 17.36], [1.96, 4.12, 19.32], [0.0, 0.0, 19.32], [0.0, 1.44, 21.28], [1.96, 2.78, 21.28], [1.96, 4.12, 23.23], [0.0, 0.0, 23.23], [3.91, 1.52, 25.14], [1.95, 2.85, 25.23], [1.95, 4.08, 27.3], [3.91, 11.07, 26.95], [3.91, 1.39, 28.82], [1.95, 2.65, 29.22], [1.96, 10.11, 8.04], [0.0, 5.73, 7.31], [0.01, 7.0, 9.43], [1.96, 8.34, 9.57], [1.96, 9.71, 11.53], [0.0, 5.6, 11.47], [0.0, 7.0, 13.45], [1.96, 8.34, 13.45], [1.96, 9.68, 15.41], [0.0, 5.56, 15.41], [0.0, 7.0, 17.36], [1.96, 8.34, 17.36], [1.96, 9.68, 19.32], [0.0, 5.56, 19.32], [0.0, 7.0, 21.28], [1.96, 8.34, 21.28], [1.96, 9.68, 23.23], [0.0, 5.56, 23.23], [3.91, 6.93, 25.24], [1.95, 8.27, 25.15], [1.95, 9.67, 27.02], [3.91, 5.56, 27.32], [3.91, 7.42, 28.92], [1.95, 8.71, 29.13], [1.94, 9.28, 53.13], [1.94, 0.01, 51.92], [3.9, 9.27, 52.02], [3.9, 0.0, 50.82], [1.95, 9.27, 48.2], [1.95, 0.0, 47.01], [3.9, 9.27, 47.1], [3.9, 0.0, 45.9], [1.95, 9.27, 43.4], [1.95, 0.0, 42.21], [3.9, 9.27, 42.3], [3.9, 0.0, 41.11], [1.95, 9.27, 38.61], [1.95, 0.0, 37.41], [3.9, 9.27, 37.5], [3.9, 0.0, 36.31], [1.95, 9.33, 33.6], [1.95, 11.1, 32.28], [3.9, 9.26, 32.46], [3.9, 11.1, 31.26], [1.94, 5.57, 53.13], [1.94, 7.42, 51.92], [3.9, 5.57, 52.02], [3.9, 7.42, 50.82], [1.95, 5.56, 48.2], [1.95, 7.42, 47.01], [3.9, 5.56, 47.1], [3.9, 7.42, 45.9], [1.95, 5.56, 43.4], [1.95, 7.42, 42.21], [3.9, 5.56, 42.3], [3.9, 7.42, 41.11], [1.95, 5.56, 38.61], [1.95, 7.42, 37.41], [3.9, 5.56, 37.5], [3.9, 7.42, 36.31], [1.95, 5.52, 33.97], [1.95, 7.38, 32.61], [3.9, 5.65, 33.0], [3.9, 7.24, 31.64], [1.94, 1.86, 53.13], [1.94, 3.71, 51.92], [3.9, 1.86, 52.02], [3.9, 3.71, 50.82], [1.95, 1.86, 48.2], [1.95, 3.71, 47.01], [3.9, 1.85, 47.1], [3.9, 3.71, 45.9], [1.95, 1.86, 43.4], [1.95, 3.71, 42.21], [3.9, 1.85, 42.3], [3.9, 3.71, 41.11], [1.95, 1.86, 38.61], [1.95, 3.71, 37.41], [3.9, 1.85, 37.5], [3.9, 3.71, 36.31], [1.95, 1.83, 33.6], [1.95, 3.77, 32.69], [3.9, 1.83, 32.47], [3.9, 3.82, 31.44]], "largest_force_eV_per_A": 0.061}, "notes_on_the_results": {"warnings": ["r²SCAN all but closes SnO's gap, so its edges are less sure."]}, "run_times": ["structure search with the learned potential PET-MAD and D3 (108 atoms): 155 s on 16 vCPUs (AMD EPYC).", "r²SCAN+rVV10 potentials and edges of a bulk crystal in our DFT code, 2 runs (4 atoms): 7 s each on 16 vCPUs (Intel Xeon).", "HSE06 band edges of a bulk crystal in our DFT code, 2 runs (4 atoms): 6 to 8 s each on 16 vCPUs (AMD EPYC).", "r²SCAN+rVV10 relaxation of a slab in our DFT code, 5 runs (48 to 108 atoms): 43 to 180 s each on 16 vCPUs (AMD EPYC).", "r²SCAN+rVV10 single point of a slab in our DFT code, 5 runs (48 to 108 atoms): 21 to 130 s each on 16 vCPUs (AMD EPYC)."]}